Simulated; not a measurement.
{"material": "Fm-3m PbS(100) on F-43m ZnS(110)", "family": "junctions of semiconductors and insulators", "design": {"substrate": "ZnS", "film": "PbS", "fit": 1}, "method": "One abrupt interface between two stoichiometric slabs in vacuum, at 0 K, with the film strained to the substrate. Indices are on the axes of each space group's standard setting. Each crystal was relaxed beforehand in r²SCAN+rVV10 in VASP. The learned potential PET-MAD ranked its faces and endings, and with D3 chose the arrangement, and but for magnetic metals and some other magnets set the film's thinning and inner displacements and each slab's far face, which DFT holds as they are. r²SCAN+rVV10 in our DFT code (PAW, 480 eV, dipole correction) relaxed up to 6 Å on each side of the interface, and the same atoms of each slab alone, for up to three pairs of endings. The values are those of the pair with the highest work of separation less the cost of its two cuts, which is the potential's less what the bare slabs gain in DFT. Band edges are those of the unstrained bulk crystals in HSE06, plus any spin–orbit shift, lined up by the atoms' potentials in each slab's middle, and followed to the interface along any field there. The spin–orbit shifts of PbS are HSE06's own, on that build. They're how far the whole zone's edges move, against the mean potential, when the coupling is turned on. The spin–orbit shifts of ZnS are from r²SCAN in VASP.", "check_against_measurements": {"summary": "The valence offsets were compared with published measurements on 103 pairs, whatever face was measured, and the conduction offsets on 40, many of them derived from measured gaps. They were 0.91 and 0.93 eV off (root mean square). Half of the valence offsets were within 0.38 eV, but 19 missed by over 1 eV, and the worst by 3.9 eV. Sorted afterwards, those with a face that is said to be made neutral by a partly filled plane, or with a warning of a field, did no better than predicting no change, and those with a gap of over 6 eV were about 1.2 eV off. The work and the dipole are unchecked. About a fifth of the library was added after this comparison: most of its magnets, ordered alloys and semimetals, every crystal of over 24 atoms, and those with Pr, Nd or a noble gas.", "properties": {"valence offset": {"bar": "missed, with a mean error in a change of 0.92 eV, against a bar of 0.35 and 1.76 for predicting no change", "least_change_taken_as_resolved": "0.95 eV"}, "conduction offset": {"bar": "missed, with a mean error in a change of 0.70 eV, against a bar of 0.35 and 1.42 for predicting no change", "least_change_taken_as_resolved": "0.95 eV"}}}, "known_limit": "Our DFT code often warns that a k-mesh, which is shifted off Γ, lacks the crystal's symmetry. For 107 bulk crystals with that warning, the HSE06 gaps were within 0.1 eV of VASP's. Its effect on the slabs is untested.", "warnings": ["Nothing tests how far the two crystals would react in time, or whether this interface could be grown. Other faces, endings or oxygen contents can give very different values."], "caution": "Some of these results are doubtful; see the notes after them.", "substrate": {"formula": "ZnS", "space_group": "F-43m", "lattice_lengths_A": [5.37, 5.37, 5.37], "face": "(110)", "cells_in_the_ending": 1, "outer_planes_before_relaxing": "ZnS, ZnS at 1.9 Å", "on_the_relaxed_bare_face": "each element's outermost atom lies at a depth of 0.0 Å for S and 0.6 Å for Zn", "hse06_gap_eV": 3.4, "r2scan_rvv10_gap_without_spin_orbit_coupling_eV": 2.7, "spin_orbit_coupling_included": true, "bare_ionisation_energy_eV": 6.79, "bare_electron_affinity_eV": 3.39}, "film": {"formula": "PbS", "space_group": "Fm-3m", "lattice_lengths_A": [5.944, 5.944, 5.944], "face": "(100)", "cells_in_the_ending": 1, "outer_planes_before_relaxing": "PbS, PbS at 3.0 Å", "on_the_relaxed_bare_face": "each element's outermost atom lies at a depth of 0.0 Å for Pb and 0.1 Å for S", "note": "The lattice lengths are the unstrained crystal's, and the bare levels the strained film's.", "hse06_gap_eV": 0.3, "r2scan_rvv10_gap_without_spin_orbit_coupling_eV": 0.59, "spin_orbit_coupling_included": true, "bare_ionisation_energy_eV": 4.29, "bare_electron_affinity_eV": 3.99}, "fit": "6 cells of PbS(100) on 5 of ZnS(110), with [01-3] along [1-11], in 102.0 Å² and 196 atoms; the film is strained by +1.0% and −4.8% in the plane and +0.7% along its normal", "values": {"valence_offset_eV": 1.7, "conduction_offset_eV": -1.4, "work_of_separation_J_per_m2": 0.36, "shortest_distance_across_A": 2.35, "interface_dipole_eV": -0.8, "alignment": "straddling (type I), with the lower conduction edge in PbS and the higher valence edge in PbS"}, "standard_errors": {}, "definitions": {"valence_offset_eV": "The film's valence edge less the substrate's.", "conduction_offset_eV": "The film's conduction edge less the substrate's.", "work_of_separation_J_per_m2": "The energy to part the interface into two relaxed slabs, with the film still strained.", "shortest_distance_across_A": "The shortest distance between an atom of the substrate and one of the film.", "interface_dipole_eV": "How far joining raises the film's levels against the substrate's, from where a common vacuum level puts them."}, "search": ["the learned potential PET-MAD, with D3's dispersion, relaxed 32 placings, and has a work of separation of 0.38 J/m² for this one", "ZnS ends, before relaxing and in one cell of its face, in ZnS, ZnS at 1.9 Å", "PbS ends, before relaxing and in one cell of its face, in PbS, PbS at 3.0 Å"], "other_endings": [], "bonding": "shortest distance across 2.35 Å (S–Zn, the film's atom first); contacts within 1.17 times their covalent radii and 0.7 Å of both atoms' shortest: S–Zn 1.0 per nm² at 2.35 Å", "structure": {"cell_A": [[-7.595, 5.37, 0.0], [-3.798, -10.741, 0.0], [0.0, 0.0, 56.0]], "symbols": "Zn S Zn S Zn S Zn S Zn S Zn S Zn S Zn S Zn S Zn S Zn S Zn S Zn S Zn S Zn S Zn S Zn S Zn S Zn S Zn S Zn S Zn S Zn S Zn S Zn S Zn S Zn S Zn S Zn S Zn S Zn S Zn S Zn S Zn S Zn S Zn S Zn S Zn S Zn S Zn S Zn S Zn S Zn S Zn S Zn S Zn S Zn S Zn S Zn S Zn S Pb S Pb S Pb S Pb S Pb S Pb S Pb S Pb S Pb S Pb S Pb S Pb S Pb S Pb S Pb S Pb S Pb S Pb S Pb S Pb S Pb S Pb S Pb S Pb S Pb S Pb S Pb S Pb S Pb S Pb S Pb S Pb S Pb S Pb S Pb S Pb S Pb S Pb S Pb S Pb S Pb S Pb S Pb S Pb S Pb S Pb S Pb S Pb S", "substrate_atoms": 100, "positions_from_the_learned_potential_A": [[-5.7, -2.3, 7.96], [-3.8, -1.25, 7.4], [-7.59, -5.37, 9.34], [-5.7, -4.03, 9.44], [-5.7, -2.67, 11.34], [-7.59, -1.32, 11.29], [-3.8, -0.0, 13.21], [-5.7, -4.03, 13.21], [-5.7, -2.69, 15.11], [-3.8, -1.34, 15.11], [-7.6, -5.37, 17.01], [-5.7, -4.03, 17.01], [-5.7, -2.69, 18.91], [-7.6, -1.34, 18.91], [-7.59, -5.37, 20.77], [-5.69, -4.01, 20.84], [-5.65, -2.64, 22.73], [-7.6, -1.36, 22.65], [-7.58, -5.0, 24.14], [-5.67, -3.94, 24.67], [-5.7, 3.07, 7.96], [-7.6, -6.62, 7.4], [-7.59, -0.0, 9.34], [-5.7, 1.34, 9.44], [-5.7, 2.7, 11.34], [-7.59, 4.05, 11.29], [-7.6, -5.37, 13.21], [-5.7, 1.34, 13.21], [-5.7, 2.69, 15.11], [-7.6, -6.71, 15.11], [-7.6, 0.0, 17.01], [-5.7, 1.34, 17.01], [-5.7, 2.69, 18.91], [-7.6, 4.03, 18.91], [-7.59, 0.02, 20.76], [-5.7, 1.36, 20.83], [-5.7, 2.63, 22.79], [-7.58, 4.04, 22.74], [-7.63, 0.35, 24.11], [-5.72, 1.34, 24.69], [-1.9, -2.3, 7.96], [-7.6, 4.12, 7.4], [-3.8, -5.37, 9.34], [-1.9, -4.03, 9.44], [-1.9, -2.67, 11.34], [-3.8, -1.32, 11.29], [-0.0, -0.0, 13.21], [-1.9, -4.03, 13.21], [-1.9, -2.69, 15.11], [-7.6, 4.03, 15.11], [-3.8, -5.37, 17.01], [-1.9, -4.03, 17.01], [-1.9, -2.69, 18.91], [-3.8, -1.34, 18.91], [-3.79, -5.35, 20.77], [-1.9, -4.0, 20.82], [-1.93, -2.64, 22.72], [-3.79, -1.28, 22.79], [-3.79, -5.04, 24.09], [-1.93, -3.93, 24.64], [-5.7, -7.67, 7.96], [-3.8, -6.62, 7.4], [-3.8, -0.0, 9.34], [-5.7, -9.4, 9.44], [-5.7, -8.05, 11.34], [-7.59, -6.69, 11.29], [-3.8, -5.37, 13.21], [-1.9, 1.34, 13.21], [-5.7, -8.06, 15.11], [-3.8, -6.71, 15.11], [-3.8, 0.0, 17.01], [-1.9, 1.34, 17.01], [-5.7, -8.06, 18.91], [-7.6, -6.71, 18.91], [-3.81, -0.01, 20.83], [-1.9, 1.34, 20.82], [-5.74, -8.09, 22.74], [-7.61, -6.72, 22.69], [-3.8, -0.02, 24.78], [-5.72, -9.31, 24.68], [-9.5, -2.3, 7.96], [-7.6, -1.25, 7.4], [-7.59, 5.37, 9.34], [-9.49, -4.03, 9.44], [-9.49, -2.67, 11.34], [-3.8, -6.69, 11.29], [-7.6, -0.0, 13.21], [-9.49, -4.03, 13.21], [-9.49, -2.69, 15.11], [-7.6, -1.34, 15.11], [0.0, 0.0, 17.01], [-9.49, -4.03, 17.01], [-9.49, -2.69, 18.91], [-3.8, -6.71, 18.91], [-0.01, -0.01, 20.8], [-9.5, -4.04, 20.81], [-9.49, -2.7, 22.71], [-3.81, -6.76, 22.65], [-3.79, -10.36, 24.26], [-9.46, -3.9, 24.7], [-3.51, -0.88, 48.6], [-0.66, -1.78, 48.52], [-0.66, -1.77, 45.73], [-3.51, -0.88, 45.8], [-3.51, -0.88, 42.63], [-0.67, -1.77, 42.63], [-0.67, -1.77, 39.64], [-3.51, -0.88, 39.64], [-3.51, -0.88, 36.64], [-0.67, -1.77, 36.64], [-0.67, -1.77, 33.65], [-3.51, -0.88, 33.65], [-3.52, -0.87, 30.7], [-0.72, -1.78, 30.43], [-8.22, 3.49, 27.57], [-3.61, -0.88, 26.97], [-5.41, -6.25, 48.6], [-2.55, -7.15, 48.52], [-2.56, -7.14, 45.73], [-5.4, -6.25, 45.8], [-5.41, -6.25, 42.63], [-2.56, -7.14, 42.63], [-2.56, -7.14, 39.64], [-5.41, -6.25, 39.64], [-5.41, -6.25, 36.64], [-2.56, -7.14, 36.64], [-2.56, -7.14, 33.65], [-5.41, -6.25, 33.65], [-5.39, -6.26, 30.51], [-2.57, -7.17, 30.46], [-10.1, -1.84, 27.6], [-5.42, -6.27, 27.7], [-7.31, -2.67, 48.6], [-4.45, -3.57, 48.52], [-4.46, -3.56, 45.73], [-7.3, -2.67, 45.8], [-7.31, -2.67, 42.63], [-4.46, -3.56, 42.63], [-4.46, -3.56, 39.64], [-7.31, -2.67, 39.64], [-7.31, -2.67, 36.64], [-4.46, -3.56, 36.64], [-4.46, -3.56, 33.65], [-7.31, -2.67, 33.65], [-7.3, -2.65, 30.56], [-4.45, -3.54, 30.55], [-4.49, -3.56, 27.58], [-7.29, -2.64, 27.8], [-1.61, -4.46, 48.6], [-6.35, 0.02, 48.52], [-6.36, 0.02, 45.73], [-1.61, -4.46, 45.8], [-1.61, -4.46, 42.63], [-6.36, 0.02, 42.63], [-6.36, 0.02, 39.64], [-1.61, -4.46, 39.64], [-1.61, -4.46, 36.64], [-6.36, 0.02, 36.64], [-6.36, 0.02, 33.65], [-1.61, -4.46, 33.65], [-1.62, -4.48, 30.58], [-6.3, 0.02, 30.55], [-6.32, 0.07, 27.64], [-1.6, -4.5, 27.89], [-5.41, 2.7, 48.6], [-2.55, 1.81, 48.52], [-2.56, 1.81, 45.73], [-5.4, 2.7, 45.8], [-5.41, 2.7, 42.63], [-2.56, 1.81, 42.63], [-2.56, 1.81, 39.64], [-5.41, 2.7, 39.64], [-5.41, 2.7, 36.64], [-2.56, 1.81, 36.64], [-2.56, 1.81, 33.65], [-5.41, 2.7, 33.65], [-5.42, 2.72, 30.58], [-2.58, 1.8, 30.63], [-6.28, -8.95, 27.63], [-5.44, 2.76, 27.86], [-3.51, -9.83, 48.6], [-8.25, -5.36, 48.52], [-8.26, -5.35, 45.73], [-3.51, -9.83, 45.8], [-3.51, -9.83, 42.63], [-8.26, -5.35, 42.63], [-8.26, -5.35, 39.64], [-3.51, -9.83, 39.64], [-3.51, -9.83, 36.64], [-8.26, -5.35, 36.64], [-8.26, -5.35, 33.65], [-3.51, -9.83, 33.65], [-3.53, -9.84, 30.56], [-8.24, -5.34, 30.5], [-8.24, -5.34, 27.68], [-3.55, -9.87, 27.81]], "relaxed_positions_A": [[-5.7, -2.3, 7.96], [-3.8, -1.25, 7.4], [-7.59, -5.37, 9.34], [-5.7, -4.03, 9.44], [-5.7, -2.67, 11.34], [-7.59, -1.32, 11.29], [-3.8, 0.0, 13.21], [-5.7, -4.03, 13.21], [-5.7, -2.69, 15.11], [-3.8, -1.34, 15.11], [-7.6, -5.37, 17.01], [-5.7, -4.03, 17.01], [-5.7, -2.69, 18.91], [-7.6, -1.34, 18.91], [-7.59, -5.36, 20.79], [-5.69, -4.01, 20.82], [-5.65, -2.64, 22.75], [-7.6, -1.37, 22.65], [-7.58, -5.01, 24.16], [-5.68, -3.94, 24.67], [-5.7, 3.07, 7.96], [-7.6, -6.62, 7.4], [-7.59, -0.0, 9.34], [-5.7, 1.34, 9.44], [-5.7, 2.7, 11.34], [-7.59, 4.05, 11.29], [-7.6, -5.37, 13.21], [-5.7, 1.34, 13.21], [-5.7, 2.69, 15.11], [-7.6, -6.71, 15.11], [-7.6, 0.0, 17.01], [-5.7, 1.34, 17.01], [-5.7, 2.69, 18.91], [-7.6, 4.03, 18.91], [-7.59, 0.03, 20.77], [-5.7, 1.36, 20.82], [-5.7, 2.64, 22.8], [-7.58, 4.04, 22.75], [-7.63, 0.34, 24.13], [-5.72, 1.34, 24.68], [-1.9, -2.3, 7.96], [-7.6, 4.12, 7.4], [-3.8, -5.37, 9.34], [-1.9, -4.03, 9.44], [-1.9, -2.67, 11.34], [-3.8, -1.32, 11.29], [0.0, 0.0, 13.21], [-1.9, -4.03, 13.21], [-1.9, -2.69, 15.11], [-7.6, 4.03, 15.11], [-3.8, -5.37, 17.01], [-1.9, -4.03, 17.01], [-1.9, -2.69, 18.91], [-3.8, -1.34, 18.91], [-3.8, -5.35, 20.78], [-1.9, -4.0, 20.81], [-1.93, -2.64, 22.74], [-3.79, -1.28, 22.78], [-3.8, -5.05, 24.11], [-1.93, -3.94, 24.64], [-5.7, -7.67, 7.96], [-3.8, -6.62, 7.4], [-3.8, -0.0, 9.34], [-5.7, -9.4, 9.44], [-5.7, -8.05, 11.34], [-7.59, -6.69, 11.29], [-3.8, -5.37, 13.21], [-1.9, 1.34, 13.21], [-5.7, -8.06, 15.11], [-3.8, -6.71, 15.11], [-3.8, 0.0, 17.01], [-1.9, 1.34, 17.01], [-5.7, -8.06, 18.91], [-7.6, -6.71, 18.91], [-3.81, -0.0, 20.84], [-1.9, 1.34, 20.81], [-5.74, -8.09, 22.75], [-7.62, -6.72, 22.69], [-3.8, -0.03, 24.81], [-5.74, -9.32, 24.67], [-9.5, -2.3, 7.96], [-7.6, -1.25, 7.4], [-7.59, 5.37, 9.34], [-9.49, -4.03, 9.44], [-9.49, -2.67, 11.34], [-3.8, -6.69, 11.29], [-7.6, 0.0, 13.21], [-9.49, -4.03, 13.21], [-9.49, -2.69, 15.11], [-7.6, -1.34, 15.11], [0.0, 0.0, 17.01], [-9.49, -4.03, 17.01], [-9.49, -2.69, 18.91], [-3.8, -6.71, 18.91], [-0.01, -0.01, 20.82], [-9.5, -4.03, 20.8], [-9.49, -2.7, 22.72], [-3.82, -6.76, 22.65], [-3.79, -10.36, 24.29], [-9.46, -3.89, 24.7], [-3.51, -0.88, 48.58], [-0.65, -1.77, 48.5], [-0.66, -1.77, 45.71], [-3.5, -0.88, 45.78], [-3.51, -0.88, 42.61], [-0.66, -1.77, 42.61], [-0.66, -1.77, 39.61], [-3.51, -0.88, 39.61], [-3.51, -0.88, 36.62], [-0.66, -1.77, 36.62], [-0.66, -1.77, 33.63], [-3.51, -0.88, 33.63], [-3.5, -0.87, 30.71], [-0.72, -1.79, 30.42], [-8.2, 3.49, 27.57], [-3.6, -0.86, 27.0], [-5.4, -6.25, 48.58], [-2.55, -7.14, 48.5], [-2.55, -7.14, 45.71], [-5.4, -6.25, 45.78], [-5.41, -6.25, 42.61], [-2.56, -7.14, 42.61], [-2.56, -7.14, 39.61], [-5.41, -6.25, 39.61], [-5.41, -6.25, 36.62], [-2.56, -7.14, 36.62], [-2.56, -7.14, 33.63], [-5.41, -6.25, 33.63], [-5.38, -6.25, 30.53], [-2.58, -7.18, 30.46], [-10.1, -1.84, 27.61], [-5.4, -6.26, 27.67], [-7.3, -2.67, 48.58], [-4.45, -3.56, 48.5], [-4.45, -3.56, 45.71], [-7.3, -2.67, 45.78], [-7.3, -2.67, 42.61], [-4.46, -3.56, 42.61], [-4.46, -3.56, 39.61], [-7.3, -2.67, 39.61], [-7.3, -2.67, 36.62], [-4.46, -3.56, 36.62], [-4.46, -3.56, 33.63], [-7.3, -2.67, 33.63], [-7.3, -2.65, 30.56], [-4.45, -3.55, 30.54], [-4.49, -3.56, 27.62], [-7.3, -2.64, 27.76], [-1.61, -4.46, 48.58], [-6.35, 0.02, 48.5], [-6.35, 0.02, 45.71], [-1.6, -4.46, 45.78], [-1.61, -4.46, 42.61], [-6.36, 0.02, 42.61], [-6.36, 0.02, 39.61], [-1.61, -4.46, 39.61], [-1.61, -4.46, 36.62], [-6.36, 0.02, 36.62], [-6.36, 0.02, 33.63], [-1.61, -4.46, 33.63], [-1.62, -4.48, 30.59], [-6.3, 0.03, 30.54], [-6.36, 0.07, 27.68], [-1.62, -4.5, 27.87], [-5.4, 2.7, 48.58], [-2.55, 1.81, 48.5], [-2.55, 1.81, 45.71], [-5.4, 2.7, 45.78], [-5.41, 2.7, 42.61], [-2.56, 1.81, 42.61], [-2.56, 1.81, 39.61], [-5.41, 2.7, 39.61], [-5.41, 2.7, 36.62], [-2.56, 1.81, 36.62], [-2.56, 1.81, 33.63], [-5.41, 2.7, 33.63], [-5.41, 2.72, 30.59], [-2.57, 1.8, 30.61], [-6.28, -8.93, 27.67], [-5.42, 2.75, 27.83], [-3.51, -9.83, 48.58], [-8.24, -5.35, 48.5], [-8.25, -5.35, 45.71], [-3.5, -9.83, 45.78], [-3.51, -9.83, 42.61], [-8.25, -5.35, 42.61], [-8.25, -5.35, 39.61], [-3.51, -9.83, 39.61], [-3.51, -9.83, 36.62], [-8.25, -5.35, 36.62], [-8.25, -5.35, 33.63], [-3.51, -9.83, 33.63], [-3.52, -9.85, 30.56], [-8.24, -5.33, 30.5], [-8.23, -5.34, 27.7], [-3.55, -9.88, 27.77]], "largest_force_eV_per_A": 0.056}, "notes_on_the_results": {"warnings": ["Spin–orbit coupling may close or invert PbS's gap, so its edges may be out by a few tenths of an eV.", "The comparison with measurements had no search of the whole zone, and took every spin–orbit shift from r²SCAN, so it doesn't test how the edges of PbS are found here."]}, "run_times": ["structure search with the learned potential PET-MAD and D3 (196 atoms): 500 s on 16 vCPUs (AMD EPYC).", "r²SCAN+rVV10 potentials and edges of a bulk crystal in our DFT code, 2 runs (2 atoms): 4 to 5 s each on 16 vCPUs (AMD EPYC).", "HSE06 band edges of a bulk crystal in our DFT code, 2 runs (2 atoms): 8 to 9 s each on 16 vCPUs (AMD EPYC, Intel Xeon).", "r²SCAN+rVV10 relaxation of a slab in our DFT code, 3 runs (96 to 196 atoms): 37 to 239 s each on 16 vCPUs (AMD EPYC, Intel Xeon).", "r²SCAN+rVV10 single point of a slab in our DFT code, 3 runs (96 to 196 atoms): 35 to 284 s each on 16 vCPUs (AMD EPYC).", "HSE06 band edges of ZnS, at listed points and over the zone, in our DFT code (2 atoms): 8 s on 16 vCPUs (AMD EPYC).", "HSE06 band edges of PbS, at listed points and over the zone, in our DFT code (2 atoms): 9 s on 16 vCPUs (AMD EPYC).", "HSE06 band edges of PbS over the zone, without and with spin–orbit coupling, each started from r²SCAN, in our DFT code (2 atoms): 54 s on 16 vCPUs (Intel Xeon)."]}